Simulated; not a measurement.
{"series": "Wet etching by OH⁻, with 3 further water molecules: Si(GeH₃)–GeH₃, with H or F on the centre", "what_changes": "the number of F groups on the centre", "about": "These values are gathered from the members' own records, and the series may have further members that aren't given here. A pair of members is compared in the methods that have both. The methods disagree on it if two put it in opposite orders, each by more than any stated margin, and it's otherwise too close to tell if one is within that margin. Signs are counted likewise. A percentage is null where the mean size is within the margin. Agreement between methods doesn't show that they're right.", "quantities": [{"quantity": "the free-energy barrier at 25 °C, in kJ/mol, as the largest rise from the separate reactants, their complex or an intermediate", "methods_and_checks": ["Each cluster is a free molecule, whose name gives the bond that breaks after a dash, or as atoms 1 and 2 of its SMILES, and one step's rate isn't a film's etch rate. The functionals' values are def2-TZVPD single points by PySCF 2.15.1, in SMD water unless another continuum is named, on B3LYP-D4's structures, which a learned potential proposed, and with B3LYP-D4's vibrations. Any CCSD(T) is Psi4 1.11's DLPNO, with MP2's correction to the basis limit and ωB97M-V's solvation. The separate reactants are the cluster alone, and the etchant with its waters, each at 1 mol/L but for water, which is pure. Every method's barrier is along the path whose top is the lowest found by ωB97M-V, though it may start from a minimum beside that path, and every method's highest free energy is on that same path, which needn't be the lowest by the other methods. These calculations missed their check against measurements. ωB97M-V's barriers are 13 kJ/mol (17%) off on average for molecules in water, and order 49 of 53 clearly different pairs rightly, but its differences are about as far off as the measured ones are large. Against films' etch rates it's 27 kJ/mol (30%) off for Si, Ge and their compounds, and 44 (54%) too low for metals' oxides. It orders only 24 of 35 clear pairs of films rightly, and wrongly makes nitride faster than silica in dilute HF, and Ge slower than Si in H₂O₂.", "Water's own path also runs in such a bath, so a barrier above water's doesn't mean that this etchant slows the step."], "members": [{"member": "SiH₂(GeH₃)–GeH₃", "note": "Associative.", "ωB97M-V": 51.8, "PBE0-D3(BJ)": 55.9, "r²SCAN-D4": 51.5, "LC-ωPBE-D3(BJ)": 58.8, "CCSD(T)": 58.9, "ωB97M-V in C-PCM": 44.1}, {"member": "SiH(GeH₃)F–GeH₃", "note": "Associative.", "ωB97M-V": 32.5, "PBE0-D3(BJ)": 34.5, "r²SCAN-D4": 28.6, "LC-ωPBE-D3(BJ)": 35.3, "ωB97M-V in C-PCM": 29.3}, {"member": "Si(GeH₃)F₂–GeH₃", "note": "Associative. Its record lists a doubt.", "ωB97M-V": 39.2, "PBE0-D3(BJ)": 43.9, "r²SCAN-D4": 37.9, "LC-ωPBE-D3(BJ)": 44.8, "ωB97M-V in C-PCM": 39.1}], "agreement": {"margin": 4.0, "all methods": {"on_each_member's_sign": {"agree": 3, "disagree": 0}, "on_each_pair's_order": {"agree": 3, "disagree": 0}}, "PBE0-D3(BJ) against ωB97M-V": {"on_each_member's_sign": {"agree": 3, "disagree": 0}, "on_each_pair's_order": {"agree": 3, "disagree": 0}, "mean_difference": 3.6, "mean_absolute_difference_as_percent_of_the_mean_size": 8.7, "mean_absolute_difference_in_changes_between_members_as_percent_of_their_mean_size": 14.0}, "r²SCAN-D4 against ωB97M-V": {"on_each_member's_sign": {"agree": 3, "disagree": 0}, "on_each_pair's_order": {"agree": 3, "disagree": 0}, "mean_difference": -1.83, "mean_absolute_difference_as_percent_of_the_mean_size": 4.5, "mean_absolute_difference_in_changes_between_members_as_percent_of_their_mean_size": 18.7}, "LC-ωPBE-D3(BJ) against ωB97M-V": {"on_each_member's_sign": {"agree": 3, "disagree": 0}, "on_each_pair's_order": {"agree": 3, "disagree": 0}, "mean_difference": 5.13, "mean_absolute_difference_as_percent_of_the_mean_size": 12.5, "mean_absolute_difference_in_changes_between_members_as_percent_of_their_mean_size": 21.8}, "ωB97M-V in C-PCM against ωB97M-V": {"on_each_member's_sign": {"agree": 3, "disagree": 0}, "on_each_pair's_order": {"agree": 3, "disagree": 0}, "mean_difference": -3.67, "mean_absolute_difference_as_percent_of_the_mean_size": 8.9, "mean_absolute_difference_in_changes_between_members_as_percent_of_their_mean_size": 39.4}}}, {"quantity": "the path's highest free energy above the separate reactants at 25 °C, in kJ/mol", "methods_and_checks": ["Each cluster is a free molecule, whose name gives the bond that breaks after a dash, or as atoms 1 and 2 of its SMILES, and one step's rate isn't a film's etch rate. The functionals' values are def2-TZVPD single points by PySCF 2.15.1, in SMD water unless another continuum is named, on B3LYP-D4's structures, which a learned potential proposed, and with B3LYP-D4's vibrations. Any CCSD(T) is Psi4 1.11's DLPNO, with MP2's correction to the basis limit and ωB97M-V's solvation. The separate reactants are the cluster alone, and the etchant with its waters, each at 1 mol/L but for water, which is pure. Every method's barrier is along the path whose top is the lowest found by ωB97M-V, though it may start from a minimum beside that path, and every method's highest free energy is on that same path, which needn't be the lowest by the other methods. These calculations missed their check against measurements. ωB97M-V's barriers are 13 kJ/mol (17%) off on average for molecules in water, and order 49 of 53 clearly different pairs rightly, but its differences are about as far off as the measured ones are large. Against films' etch rates it's 27 kJ/mol (30%) off for Si, Ge and their compounds, and 44 (54%) too low for metals' oxides. It orders only 24 of 35 clear pairs of films rightly, and wrongly makes nitride faster than silica in dilute HF, and Ge slower than Si in H₂O₂.", "Water's own path also runs in such a bath, so a barrier above water's doesn't mean that this etchant slows the step."], "members": [{"member": "SiH₂(GeH₃)–GeH₃", "ωB97M-V": 51.8, "PBE0-D3(BJ)": 55.9, "r²SCAN-D4": 51.5, "LC-ωPBE-D3(BJ)": 58.8, "CCSD(T)": 58.9, "ωB97M-V in C-PCM": 44.1}, {"member": "SiH(GeH₃)F–GeH₃", "ωB97M-V": 32.5, "PBE0-D3(BJ)": 34.5, "r²SCAN-D4": 28.6, "LC-ωPBE-D3(BJ)": 35.3, "ωB97M-V in C-PCM": 29.3}, {"member": "Si(GeH₃)F₂–GeH₃", "ωB97M-V": 39.2, "PBE0-D3(BJ)": 43.9, "r²SCAN-D4": 37.9, "LC-ωPBE-D3(BJ)": 44.5, "ωB97M-V in C-PCM": 39.1}], "agreement": {"margin": 4.0, "all methods": {"on_each_member's_sign": {"agree": 3, "disagree": 0}, "on_each_pair's_order": {"agree": 3, "disagree": 0}}, "PBE0-D3(BJ) against ωB97M-V": {"on_each_member's_sign": {"agree": 3, "disagree": 0}, "on_each_pair's_order": {"agree": 3, "disagree": 0}, "mean_difference": 3.6, "mean_absolute_difference_as_percent_of_the_mean_size": 8.7, "mean_absolute_difference_in_changes_between_members_as_percent_of_their_mean_size": 14.0}, "r²SCAN-D4 against ωB97M-V": {"on_each_member's_sign": {"agree": 3, "disagree": 0}, "on_each_pair's_order": {"agree": 3, "disagree": 0}, "mean_difference": -1.83, "mean_absolute_difference_as_percent_of_the_mean_size": 4.5, "mean_absolute_difference_in_changes_between_members_as_percent_of_their_mean_size": 18.7}, "LC-ωPBE-D3(BJ) against ωB97M-V": {"on_each_member's_sign": {"agree": 3, "disagree": 0}, "on_each_pair's_order": {"agree": 3, "disagree": 0}, "mean_difference": 5.03, "mean_absolute_difference_as_percent_of_the_mean_size": 12.2, "mean_absolute_difference_in_changes_between_members_as_percent_of_their_mean_size": 21.8}, "ωB97M-V in C-PCM against ωB97M-V": {"on_each_member's_sign": {"agree": 3, "disagree": 0}, "on_each_pair's_order": {"agree": 3, "disagree": 0}, "mean_difference": -3.67, "mean_absolute_difference_as_percent_of_the_mean_size": 8.9, "mean_absolute_difference_in_changes_between_members_as_percent_of_their_mean_size": 39.4}}}]}